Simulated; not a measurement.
{"formula": "LaBiO4", "space_group": "I4_1/a", "property": "band gap", "method": {"name": "HSE06, without phonons or spin–orbit coupling, but for the values that name the coupling", "program": "dft", "known_error": "In our tests on 150 semiconductors to which it gave 1 to 4 eV, HSE06 missed the measured gap by 0.3 eV on average, and was up to about 1 eV too narrow in ionic ones."}, "notes": ["HSE06's band edges were sought on its k-mesh, at points where the ground state's bands lie at or near their edges, and where its own levels pointed to a narrower gap. So a place that symmetry doesn't fix is usually taken from those bands, and is only rough.", "The change that spin–orbit coupling makes to the gap is from HSE06 made self-consistent with it.", "Coordinates of k are in the reciprocal axes of the conventional cell."], "values": {"band_gap_eV": 2.73, "gap_type": "indirect, but nearly direct", "valence_top_at": "near k = (0.5, 0, 0)", "conduction_bottom_at": "Γ", "least_direct_gap_eV": 2.75, "least_direct_gap_at": "Γ", "band_gap_with_spin_orbit_eV": 2.77, "gap_type_with_spin_orbit": "direct, or nearly so", "least_direct_gap_with_spin_orbit_eV": 2.77}, "structure": {"origin_choice": 2, "cell": {"a": 5.54, "c": 11.72}, "sites": [["La", "4a", 0, 0.25, 0.125], ["Bi", "4b", 0, 0.25, 0.625], ["O", "16f", 0.1842, 0.002, 0.7165]], "relaxed_in": "r²SCAN", "starting_structure": "a guess, made by putting other elements into another crystal's structure, and relaxing or resizing it with learned potentials"}, "ground_state": {"method": "r²SCAN", "program": "dft", "energy_above_hull_meV_per_atom": 27, "band_gap_eV": 1.63, "band_gap_with_spin_orbit_eV": 1.66, "magnetic_order": "none"}, "notes_on_the_results": {"notes": ["The remaining notes are on the crystal's structure and ground state.", "The crystal lies 27 meV per atom above another structure of this formula, one from our own calculations in space group P2_1/c."]}, "run_times": {"this_property": ["HSE06 single point with band energies, 2 runs (12 atoms): 16 s (3×3×3 k-mesh, bands at 2 k-points) and 33 s (4×4×4 k-mesh, bands at 1 k-point) on 16 vCPUs (AMD EPYC).", "HSE06+SOC single point with band energies (12 atoms, 3×3×3 k-mesh, bands at 2 k-points): 80 s on 16 vCPUs (AMD EPYC).", "Together these used 34 vCPU-minutes."]}}